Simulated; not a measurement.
{"formula": "Ge(SO3)2", "space_group": "P2_1/c", "property": "elastic stiffness", "method": {"name": "r²SCAN, from the stresses under strains of about 1% with the atoms relaxed, at 0 K", "program": "dft", "known_error": "In our tests of r²SCAN on semiconductors and insulators without moments, the bulk modulus was typically 6% from the measured one (167 crystals), and the shear modulus 4%, mostly too high (57)."}, "notes": ["The constants are the independent ones, in Voigt's notation, with x along a and y in the plane of a and b.", "The first three moduli are a polycrystal's, as Hill's means of Reuss's and Voigt's bounds, and they give the sound speeds and the Debye temperature. The hydrostatic bulk modulus is a single crystal's, in the limit of zero pressure. The minimum conductivity is Cahill's estimate of what vibrations alone would carry in the same solid fully disordered, at high temperature, and isn't the crystal's.", "An elastically stable crystal can still have unstable vibrations.", "The remaining notes are on the crystal's structure and ground state.", "The gap in r²SCAN is typically 20 to 30% too narrow, by our tests."], "caution": "Some of these results are doubtful; see the notes after them.", "structure": {"cell": {"a": 4.907, "b": 6.643, "c": 8.67, "beta": 123.88}, "sites": [["Ge", "2a", 0, 0, 0], ["S", "4e", 0.32, 0.1866, 0.8086], ["O", "4e", 0.206, 0.0934, 0.2457], ["O", "4e", 0.2771, 0.1717, 0.9733], ["O", "4e", 0.3035, 0.7152, 0.5857]], "relaxed_in": "r²SCAN", "starting_structure": "a guess, made by putting other elements into another crystal's structure, and relaxing or resizing it with learned potentials"}, "values": {"bulk_modulus_GPa": 45.9, "shear_modulus_GPa": 33.6, "young_modulus_GPa": 81.0, "poisson_ratio": 0.21, "elastically_stable": true, "elastic_constants_GPa": {"C11": 184, "C12": 39.3, "C13": 29.0, "C22": 36.3, "C23": 34.2, "C33": 76.8, "C44": 79.7, "C55": 54.2, "C66": 27.0, "C15": 8.2, "C25": 2.8, "C35": 1.8, "C46": 8.3}, "density_g_per_cm3": 3.29, "hydrostatic_bulk_modulus_GPa": 36.1, "bulk_modulus_bounds_GPa": [36.1, 55.8], "shear_modulus_bounds_GPa": [21.9, 45.2], "universal_anisotropy_index": 5.9, "bulk_over_shear_modulus": 1.37, "young_moduli_along_x_y_z_GPa": [140, 17.0, 44.1], "linear_compressibilities_along_x_y_z_per_TPa": [-0.47, 27.0, 1.19], "longitudinal_sound_speed_km_per_s": 5.25, "transverse_sound_speed_km_per_s": 3.19, "mean_sound_speed_km_per_s": 3.53, "debye_temperature_K": 446, "minimum_lattice_thermal_conductivity_W_per_m_K": 1.2}, "ground_state": {"method": "r²SCAN", "program": "dft", "energy_above_hull_meV_per_atom": 32, "magnetic_order": "none"}, "notes_on_the_results": {"notes": ["The crystal is so anisotropic that its polycrystal's moduli are only a rough guide."]}, "run_times": {"this_property": ["r²SCAN relaxation in a fixed cell for the elastic constants, 9 runs (18 atoms, 72 k-points): from 8 s (1 step) to 24 s (7 steps) on 16 vCPUs (AMD EPYC), summing to 2.1 min."]}}